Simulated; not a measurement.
{"property": "local vibrational modes of a defect", "host": "diamond", "formula": "C", "defect": "N on a site of C paired with N on a site of C", "symbol": "N_C–N_C", "charge": "0", "space_group_of_the_host": "Fd-3m", "series": ["Local modes of N on a site of C paired with another defect, in diamond", "Local modes of N_C–N_C in diamond, by charge", "Local modes of N_C–N_C(0) across hosts"], "method": "Every value is calculated by DFT, and not measured, in the plane-wave PAW program VASP 6.6.1, and is in the meta-GGA r²SCAN unless it's under another method's name. The cell has 96 sites, on the lattice of r²SCAN in our DFT code, with one mean-value k-point, a cutoff of 500 eV and the PAW files C_GW_new and N_GW_new. Each run began with a rough one in PBEsol. The form and spin that it starts from were the lowest at this charge in HSE06, in a search of many sites, shapes and spins in our DFT code, on an earlier build, in which this charge is stable for some Fermi levels. That leaves out states whose carrier spreads into the host's bands. Such a search misses a lower form in about 4% of cases. r²SCAN relaxed that start, and moved each light atom (N#2 and N#1) by ±0.02 Å along three axes. The other force constants began as the perfect supercell's in r²SCAN, with guessed springs for new bonds. Those that a local mode needs were then calculated, by further moves along it, until at least 95% of it lay along calculated moves. That analysis is by our own code. To compare methods, the screened hybrid HSE06 and the GGAs PBEsol and RPBE were each set to relax the defect in that cell, and to move one light atom there along its stiffest axis. All keep that one lattice. Each method's own would change its values. There is no dispersion term, spin–orbit coupling, temperature or zero-point expansion of the lattice.", "lab_check": "For modes of heavier atoms, r²SCAN passed a check against 45 measured lines in semiconductors, with none in an oxide. It found no mode for one. Its harmonic values of the rest were 2.0% off on average and 9% at worst, and its changes between defects in one host were 8% off, with the right sign in 269 of the 270 that were over 3%. HSE06 was about 2% off, and PBEsol and RPBE 3 to 4% too low. Over both H and heavier atoms, 45 isotope shifts were 4.6% off. Most of the measured lines were read in abstracts, reviews and tables, and no mode in a gap of the host's bands was among them.", "known_error": "In 95 defects in oxides, nitrides and other crystals with wide gaps, a cell of about twice this size changed local modes by 0.5% on average and 2.6% at most, but for one that relaxed otherwise. A 2×2×2 k-mesh changed those of about 120 defects by 0.2% on average and 3% at most. Harder PAW files at 950 eV changed 115 defects' modes by 0.5% on average and 7% at most. Moving every atom changed three defects' by at most 0.2%. A mode near a band's edge can count as local in one cell and not in another, and one can be missed if it's weakly localised, above all in a gap, or if it lies mostly on a displaced neighbour. Under 1,000 cm⁻¹ HSE06's values, which come from its forces, are now and then rough. ", "definitions": "A local mode here lies outside the perfect crystal's phonon bands (over 1% above their top, or in a gap and 2.5% clear of them), and has at least 30% of its kinetic energy on the light atoms and their neighbours. The defect's other atoms may have modes of their own, which are given apart, and only where they were calculated and lie over 2% above the bands. The point group is that of the atoms within about 3 Å of the defect, to 0.05 Å. Modes that it makes degenerate are given as one, at their mean, since the cell's shape and its k-points can split them, and can lower the point group too. Wavenumbers are harmonic unless they're called anharmonic, and are for each element's commonest isotope. Whether a mode shows in infrared absorption or Raman scattering isn't calculated. A light atom's force constants and own wavenumbers are with every other atom held, along its three principal axes, and aren't lines of a spectrum. Its quartiles are those of the wavenumbers among which its kinetic energy along that axis is shared once all atoms move. Inside the host's bands these are rough, since they rest mostly on the perfect crystal's force constants, and are no sharp lines. A small v is a vacancy.", "structure_in_r²SCAN": {"shape": "One N lies 0.32 Å from a 4-fold site of C, with 3 C at 1.44 to 1.45 Å. One N lies 0.32 Å from a 4-fold site of C, with 3 C at 1.44 to 1.45 Å. Those two atoms are 2.19 Å apart.", "point_group": "D3d", "atoms_Å": {"N#1": "0.000 0.000 0.000", "N#2": "1.278 -1.263 1.251", "C#3": "-0.721 0.729 1.012", "C#4": "1.999 -1.993 0.239", "C#5": "-0.720 -1.014 -0.732", "C#6": "1.997 -0.249 1.983", "C#7": "1.023 0.725 -0.730", "C#8": "0.255 -1.989 1.981"}, "largest_force_left_eV/Å": 0.006}, "electrons_in_r²SCAN": {"net_spin_μB": 0, "least_gap_within_one_spin_at_the_k_point_eV": 3.56, "energies_of_other_net_spins_above_it_unrelaxed_eV": {"2 μB": 3.64}}, "top_of_the_host's_phonon_bands_in_r²SCAN": "1349 cm⁻¹, from the force constants of a perfect cell of 216 sites.", "local_modes": "In r²SCAN none was found about N#2 and N#1, whose motion is shared among the host's own modes, or only weakly localised.", "light_atoms_in_r²SCAN": [{"atom": "N#2", "neighbours_Å": {"C#4": 1.441, "C#6": 1.443, "C#8": 1.451}, "principal_axes": [{"axis": "0.08 -0.67 -0.74", "force_constant_eV/Å²": 52.4, "own_wavenumber_cm⁻¹": 1009, "quartiles_cm⁻¹": [640, 1040, 1260]}, {"axis": "0.83 0.45 -0.32", "force_constant_eV/Å²": 51.2, "own_wavenumber_cm⁻¹": 997, "quartiles_cm⁻¹": [660, 1040, 1230]}, {"axis": "0.55 -0.59 0.59", "force_constant_eV/Å²": 29.7, "own_wavenumber_cm⁻¹": 760, "quartiles_cm⁻¹": [450, 710, 910]}]}, {"atom": "N#1", "neighbours_Å": {"C#3": 1.441, "C#5": 1.443, "C#7": 1.451}, "principal_axes": [{"axis": "0.05 -0.69 -0.73", "force_constant_eV/Å²": 52.4, "own_wavenumber_cm⁻¹": 1009, "quartiles_cm⁻¹": [640, 1040, 1260]}, {"axis": "0.83 0.43 -0.35", "force_constant_eV/Å²": 51.2, "own_wavenumber_cm⁻¹": 997, "quartiles_cm⁻¹": [660, 1060, 1240]}, {"axis": "0.55 -0.59 0.59", "force_constant_eV/Å²": 29.7, "own_wavenumber_cm⁻¹": 760, "quartiles_cm⁻¹": [450, 710, 910]}]}], "own_wavenumber_of_N#1_along_its_stiffest_axis": {"by_method_cm⁻¹": {"r²SCAN": 1009, "HSE06": 1030, "PBEsol": 1003, "RPBE": 1003}, "methods'_range_as_%_of_their_mean": 2.7}, "bonds_by_method_Å": {"mean from N#2 to C#4, C#6 and C#8": {"r²SCAN": 1.445, "HSE06": 1.443, "PBEsol": 1.444, "RPBE": 1.447}, "mean from N#1 to C#3, C#5 and C#7": {"r²SCAN": 1.445, "HSE06": 1.443, "PBEsol": 1.444, "RPBE": 1.446}}, "host_crystal": {"primitive_cell_Å": ["0.0000 1.7799 -1.7799", "-1.7799 -1.7799 0.0000", "0.0000 1.7799 1.7799"], "supercell_matrices": {"96 sites": [[2, 4, 4], [0, 4, 1], [-2, 0, 3]]}}, "run_times": ["r²SCAN relaxation, force constants and local modes, in VASP, in the small cell (96 atoms): 1,990 s on 16 vCPUs (AMD EPYC).", "HSE06 relaxation and displacements, in VASP, in the small cell (96 atoms): 679 s on 16 vCPUs (AMD EPYC).", "PBEsol relaxation and displacements, in VASP, in the small cell (96 atoms): 116 s on 16 vCPUs (Intel Xeon).", "RPBE relaxation and displacements, in VASP, in the small cell (96 atoms): 124 s on 16 vCPUs (AMD EPYC).", "r²SCAN single point at another spin, in VASP, in the small cell (96 atoms): 128 s on 16 vCPUs (Intel Xeon)."]}